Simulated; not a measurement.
{"material": "R3m InSe(0001) on F-43m BN(110)", "family": "junctions of semiconductors and insulators", "design": {"substrate": "BN F-43m", "film": "InSe R3m", "fit": 1}, "method": "One abrupt interface between two stoichiometric slabs in vacuum, at 0 K, with the film strained to the substrate. Indices are on the axes of each space group's standard setting. Each crystal was relaxed beforehand in r²SCAN+rVV10 in VASP. The learned potential PET-MAD ranked its faces and endings, and with D3 chose the arrangement, and but for magnetic metals and some other magnets set the film's thinning and inner displacements and each slab's far face, which DFT holds as they are. r²SCAN+rVV10 in our DFT code (PAW, 480 eV, dipole correction) relaxed up to 6 Å on each side of the interface, and the same atoms of each slab alone, for up to three pairs of endings. The values are those of the pair with the highest work of separation less the cost of its two cuts, which is the potential's less what the bare slabs gain in DFT. Band edges are those of the unstrained bulk crystals in HSE06, plus any spin–orbit shift from r²SCAN in VASP, lined up by the atoms' potentials in each slab's middle, and followed to the interface along any field there.", "check_against_measurements": {"summary": "The valence offsets were compared with published measurements on 103 pairs, whatever face was measured, and the conduction offsets on 40, many of them derived from measured gaps. They were 0.91 and 0.93 eV off (root mean square). Half of the valence offsets were within 0.38 eV, but 19 missed by over 1 eV, and the worst by 3.9 eV. Sorted afterwards, those with a face that is said to be made neutral by a partly filled plane, or with a warning of a field, did no better than predicting no change, and those with a gap of over 6 eV were about 1.2 eV off. The work and the dipole are unchecked. About a fifth of the library was added after this comparison: most of its magnets, ordered alloys and semimetals, every crystal of over 24 atoms, and those with Pr, Nd or a noble gas.", "properties": {"valence offset": {"bar": "missed, with a mean error in a change of 0.92 eV, against a bar of 0.35 and 1.76 for predicting no change", "least_change_taken_as_resolved": "0.95 eV"}, "conduction offset": {"bar": "missed, with a mean error in a change of 0.70 eV, against a bar of 0.35 and 1.42 for predicting no change", "least_change_taken_as_resolved": "0.95 eV"}}}, "known_limit": "Our DFT code often warns that a k-mesh, which is shifted off Γ, lacks the crystal's symmetry. For 107 bulk crystals with that warning, the HSE06 gaps were within 0.1 eV of VASP's. Its effect on the slabs is untested.", "warnings": ["Nothing tests how far the two crystals would react in time, or whether this interface could be grown. Other faces, endings or oxygen contents can give very different values."], "substrate": {"formula": "BN", "space_group": "F-43m", "lattice_lengths_A": [3.611, 3.611, 3.611], "face": "(110)", "cells_in_the_ending": 1, "outer_planes_before_relaxing": "BN, BN at 1.3 Å, BN at 2.6 Å", "on_the_relaxed_bare_face": "each element's outermost atom lies at a depth of 0.0 Å for N and 0.2 Å for B", "hse06_gap_eV": 5.79, "r2scan_rvv10_gap_without_spin_orbit_coupling_eV": 4.96, "spin_orbit_coupling_included": false, "bare_ionisation_energy_eV": 7.96, "bare_electron_affinity_eV": 2.17}, "film": {"formula": "InSe", "space_group": "R3m", "lattice_lengths_A": [4.022, 4.022, 25.297], "face": "(0001)", "cells_in_the_ending": 1, "outer_planes_before_relaxing": "Se, In at 1.3 Å", "on_the_relaxed_bare_face": "each element's outermost atom lies at a depth of 0.0 Å for Se and 1.2 Å for In", "note": "The lattice lengths are the unstrained crystal's, and the bare levels the strained film's.", "hse06_gap_eV": 1.12, "r2scan_rvv10_gap_without_spin_orbit_coupling_eV": 0.8, "spin_orbit_coupling_included": true, "bare_ionisation_energy_eV": 5.71, "bare_electron_affinity_eV": 4.59}, "fit": "5 cells of InSe(0001) on 8 of BN(110), with [10-10] along [001], in 73.7 Å² and 236 atoms; the film is strained by +3.7% and +1.6% in the plane and −1.7% along its normal", "values": {"valence_offset_eV": 2.07, "conduction_offset_eV": -2.6, "work_of_separation_J_per_m2": 0.34, "shortest_distance_across_A": 3.17, "interface_dipole_eV": -0.18, "alignment": "straddling (type I), with the lower conduction edge in InSe and the higher valence edge in InSe"}, "standard_errors": {}, "definitions": {"valence_offset_eV": "The film's valence edge less the substrate's.", "conduction_offset_eV": "The film's conduction edge less the substrate's.", "work_of_separation_J_per_m2": "The energy to part the interface into two relaxed slabs, with the film still strained.", "shortest_distance_across_A": "The shortest distance between an atom of the substrate and one of the film.", "interface_dipole_eV": "How far joining raises the film's levels against the substrate's, from where a common vacuum level puts them."}, "search": ["the learned potential PET-MAD, with D3's dispersion, relaxed 32 placings, and has a work of separation of 0.32 J/m² for this one", "BN ends, before relaxing and in one cell of its face, in BN, BN at 1.3 Å, BN at 2.6 Å", "InSe ends, before relaxing and in one cell of its face, in Se, In at 1.3 Å"], "other_endings": [], "bonding": "shortest distance across 3.17 Å (Se–B, the film's atom first); contacts within 1.17 times their covalent radii and 0.7 Å of both atoms' shortest: none", "structure": {"cell_A": [[0.0, 7.221, 0.0], [-10.212, -3.611, 0.0], [0.0, 0.0, 50.4]], "symbols": "B N B N B N B N B N B N B N B N B N B N B N B N B N B N B N B N B N B N B N B N B N B N B N B N B N B N B N B N B N B N B N B N B N B N B N B N B N B N B N B N B N B N B N B N B N B N B N B N B N B N B N B N B N B N B N B N B N B N B N B N B N B N B N B N B N B N B N B N B N B N B N B N B N B N B N B N B N B N B N B N B N B N B N B N B N B N B N B N Se In In Se Se In In Se Se In In Se Se In In Se Se In In Se Se In In Se Se In In Se Se In In Se Se In In Se Se In In Se Se In In Se Se In In Se Se In In Se Se In In Se Se In In Se", "substrate_atoms": 176, "positions_from_the_learned_potential_A": [[-7.66, 3.42, 6.75], [-6.38, 2.76, 6.53], [-6.38, 1.8, 7.75], [-7.66, 0.92, 7.77], [-7.66, -0.0, 9.09], [-6.38, 2.71, 9.08], [-6.38, 1.81, 10.34], [-7.66, 0.9, 10.34], [-7.66, 3.61, 11.62], [-6.38, 2.71, 11.62], [-6.38, 1.81, 12.9], [-7.66, 0.9, 12.9], [-7.66, 0.0, 14.17], [-6.38, 2.71, 14.17], [-6.38, 1.81, 15.45], [-7.66, 0.9, 15.45], [-7.66, -0.0, 16.7], [-6.38, 2.71, 16.72], [-6.38, 1.81, 18.04], [-7.66, 0.93, 18.03], [-7.65, -0.18, 19.05], [-6.38, 2.77, 19.27], [-7.66, -0.19, 6.75], [-6.38, -0.85, 6.53], [-6.38, -1.81, 7.75], [-7.66, -2.69, 7.77], [-7.66, 3.61, 9.09], [-6.38, -0.9, 9.08], [-6.38, -1.81, 10.34], [-7.66, 4.51, 10.34], [-7.66, -0.0, 11.62], [-6.38, -0.9, 11.62], [-6.38, -1.81, 12.9], [-7.66, 4.51, 12.9], [-7.66, 3.61, 14.17], [-6.38, -0.9, 14.17], [-6.38, -1.81, 15.45], [-7.66, -2.71, 15.45], [-7.66, 3.61, 16.7], [-6.38, -0.91, 16.72], [-6.38, -1.81, 18.04], [-7.66, -2.69, 18.03], [-7.66, 3.43, 19.05], [-6.38, -0.85, 19.26], [-5.11, 3.42, 6.75], [-3.83, 2.76, 6.53], [-3.83, 1.8, 7.75], [-5.11, 0.92, 7.77], [-5.11, -0.0, 9.09], [-3.83, 2.71, 9.08], [-3.83, 1.81, 10.34], [-5.11, 0.9, 10.34], [-5.11, 3.61, 11.62], [-3.83, 2.71, 11.62], [-3.83, 1.81, 12.9], [-5.11, 0.9, 12.9], [-5.11, -0.0, 14.17], [-3.83, 2.71, 14.17], [-3.83, 1.81, 15.45], [-5.11, 0.9, 15.45], [-5.1, -0.01, 16.7], [-3.83, 2.7, 16.72], [-3.83, 1.8, 18.04], [-5.11, 0.93, 18.03], [-5.1, -0.19, 19.04], [-3.82, 2.76, 19.27], [-5.11, -0.19, 6.75], [-3.83, -0.85, 6.53], [-3.83, 5.41, 7.75], [-5.11, 4.53, 7.77], [-5.11, 3.61, 9.09], [-3.83, -0.9, 9.08], [-3.83, 5.42, 10.34], [-5.11, 4.51, 10.34], [-5.11, -0.0, 11.62], [-3.83, -0.9, 11.62], [-3.83, 5.42, 12.9], [-5.11, 4.51, 12.9], [-5.11, 3.61, 14.17], [-3.83, -0.9, 14.17], [-3.83, 5.42, 15.45], [-5.11, 4.51, 15.45], [-5.1, 3.6, 16.7], [-3.83, -0.91, 16.72], [-3.83, 5.41, 18.04], [-5.1, 4.53, 18.03], [-5.1, 3.43, 19.06], [-3.82, -0.84, 19.27], [-2.55, 3.42, 6.75], [-1.28, 2.76, 6.53], [-1.28, 1.8, 7.75], [-2.55, 0.92, 7.77], [-2.55, -0.0, 9.09], [-1.28, 2.71, 9.08], [-1.28, 1.81, 10.34], [-2.55, 0.9, 10.34], [-2.55, 3.61, 11.62], [-1.28, 2.71, 11.62], [-1.28, 1.81, 12.9], [-2.55, 0.9, 12.9], [-2.55, -0.0, 14.17], [-1.28, 2.71, 14.17], [-1.28, 1.81, 15.45], [-2.55, 0.9, 15.45], [-2.55, -0.01, 16.7], [-1.28, 2.7, 16.72], [-1.27, 1.8, 18.03], [-2.55, 0.92, 18.03], [-2.55, -0.18, 19.05], [-1.27, 2.76, 19.27], [-2.55, -0.19, 6.75], [-1.28, 6.38, 6.53], [-1.28, 5.41, 7.75], [-2.55, 4.53, 7.77], [-2.55, 3.61, 9.09], [-1.28, 6.32, 9.08], [-1.28, 5.42, 10.34], [-2.55, 4.51, 10.34], [-2.55, -0.0, 11.62], [-1.28, 6.32, 11.62], [-1.28, 5.42, 12.9], [-2.55, 4.51, 12.9], [-2.55, 3.61, 14.17], [-1.28, 6.32, 14.17], [-1.28, 5.42, 15.45], [-2.55, 4.51, 15.45], [-2.55, 3.6, 16.7], [-1.27, 6.32, 16.72], [-1.28, 5.41, 18.04], [-2.55, 4.53, 18.03], [-2.54, 3.42, 19.04], [-1.27, 6.37, 19.27], [-0.0, 3.42, 6.75], [-8.94, -0.85, 6.53], [-8.94, -1.81, 7.75], [-0.0, 0.92, 7.77], [-10.21, 3.61, 9.09], [-8.94, -0.9, 9.08], [-8.94, -1.81, 10.34], [-10.21, -2.71, 10.34], [0.0, 3.61, 11.62], [-8.94, -0.9, 11.62], [-8.94, -1.81, 12.9], [-10.21, -2.71, 12.9], [-10.21, -3.61, 14.17], [-8.94, -0.9, 14.17], [-8.94, -1.81, 15.45], [0.0, 0.9, 15.45], [-10.21, 3.61, 16.7], [-8.94, -0.9, 16.72], [-8.93, -1.81, 18.04], [-10.21, -2.69, 18.02], [-10.21, 3.42, 19.04], [-8.93, -0.84, 19.27], [-0.0, 7.03, 6.75], [-8.94, 2.76, 6.53], [-8.94, 1.8, 7.75], [-0.0, 4.53, 7.77], [-10.21, -0.0, 9.09], [-8.94, 2.71, 9.08], [-8.94, 1.81, 10.34], [-10.21, 0.9, 10.34], [0.0, 7.22, 11.62], [-8.94, 2.71, 11.62], [-8.94, 1.81, 12.9], [-10.21, 0.9, 12.9], [-10.21, -0.0, 14.17], [-8.94, 2.71, 14.17], [-8.94, 1.81, 15.45], [0.0, 4.51, 15.45], [-0.0, 3.6, 16.7], [-8.93, 2.7, 16.72], [-8.94, 1.8, 18.03], [-0.0, 4.53, 18.03], [-10.21, -0.18, 19.06], [-8.93, 2.75, 19.26], [-2.32, 3.24, 43.87], [-0.28, 2.02, 42.66], [-0.29, 2.01, 39.86], [-4.37, -0.38, 38.65], [-0.29, 2.03, 35.58], [-2.33, 0.81, 34.36], [-2.33, 0.81, 31.57], [-0.29, 2.03, 30.36], [-2.33, 0.82, 27.29], [-0.29, 6.82, 26.06], [-8.45, -0.39, 23.28], [-2.33, 0.84, 22.05], [-6.41, 3.24, 43.87], [-4.37, 2.02, 42.66], [-4.37, 2.01, 39.86], [-8.46, -0.38, 38.65], [-4.37, 2.03, 35.58], [-6.41, 0.81, 34.36], [-6.41, 0.81, 31.57], [-4.37, 2.03, 30.36], [-6.41, 0.82, 27.29], [-4.37, -0.4, 26.07], [-2.31, 3.22, 23.25], [-6.41, 0.84, 22.1], [-4.37, -0.37, 43.87], [-2.32, 5.63, 42.66], [-2.33, 5.62, 39.86], [-6.41, 3.23, 38.65], [-2.33, 5.64, 35.58], [-4.37, 4.42, 34.36], [-4.37, 4.42, 31.57], [-2.33, 5.64, 30.36], [-4.37, 4.43, 27.29], [-2.33, 3.22, 26.06], [-0.28, 6.83, 23.25], [-4.39, 4.45, 22.1], [-0.28, 6.85, 43.87], [-8.45, 2.02, 42.66], [-8.46, 2.01, 39.86], [-2.33, 3.23, 38.65], [-8.46, 2.03, 35.58], [-0.29, 4.42, 34.36], [-0.29, 4.42, 31.57], [-8.46, 2.03, 30.36], [-0.29, 4.43, 27.29], [-8.46, -0.39, 26.07], [-6.41, 3.21, 23.3], [-0.26, 4.44, 22.07], [-8.45, -0.37, 43.87], [-6.41, -1.59, 42.66], [-6.41, -1.6, 39.86], [-0.29, 6.84, 38.65], [-6.41, -1.58, 35.58], [-8.46, -2.8, 34.36], [-8.46, -2.8, 31.57], [-6.41, -1.58, 30.36], [-8.46, -2.79, 27.29], [-6.41, 3.21, 26.08], [-4.36, -0.38, 23.28], [-8.42, -2.78, 22.1]], "relaxed_positions_A": [[-7.66, 3.42, 6.75], [-6.38, 2.76, 6.53], [-6.38, 1.8, 7.75], [-7.66, 0.92, 7.77], [-7.66, -0.0, 9.09], [-6.38, 2.71, 9.08], [-6.38, 1.81, 10.34], [-7.66, 0.9, 10.34], [-7.66, 3.61, 11.62], [-6.38, 2.71, 11.62], [-6.38, 1.81, 12.9], [-7.66, 0.9, 12.9], [-7.66, 0.0, 14.17], [-6.38, 2.71, 14.17], [-6.38, 1.81, 15.45], [-7.66, 0.9, 15.45], [-7.66, -0.01, 16.71], [-6.39, 2.7, 16.72], [-6.38, 1.79, 18.05], [-7.66, 0.92, 18.03], [-7.66, -0.19, 19.06], [-6.38, 2.76, 19.27], [-7.66, -0.19, 6.75], [-6.38, -0.85, 6.53], [-6.38, -1.81, 7.75], [-7.66, -2.69, 7.77], [-7.66, 3.61, 9.09], [-6.38, -0.9, 9.08], [-6.38, -1.81, 10.34], [-7.66, 4.51, 10.34], [-7.66, 0.0, 11.62], [-6.38, -0.9, 11.62], [-6.38, -1.81, 12.9], [-7.66, 4.51, 12.9], [-7.66, 3.61, 14.17], [-6.38, -0.9, 14.17], [-6.38, -1.81, 15.45], [-7.66, -2.71, 15.45], [-7.66, 3.6, 16.71], [-6.38, -0.91, 16.72], [-6.38, -1.82, 18.05], [-7.66, -2.7, 18.03], [-7.66, 3.42, 19.07], [-6.38, -0.86, 19.26], [-5.11, 3.42, 6.75], [-3.83, 2.76, 6.53], [-3.83, 1.8, 7.75], [-5.11, 0.92, 7.77], [-5.11, -0.0, 9.09], [-3.83, 2.71, 9.08], [-3.83, 1.81, 10.34], [-5.11, 0.9, 10.34], [-5.11, 3.61, 11.62], [-3.83, 2.71, 11.62], [-3.83, 1.81, 12.9], [-5.11, 0.9, 12.9], [-5.11, 0.0, 14.17], [-3.83, 2.71, 14.17], [-3.83, 1.81, 15.45], [-5.11, 0.9, 15.45], [-5.11, -0.01, 16.71], [-3.83, 2.7, 16.72], [-3.83, 1.79, 18.05], [-5.11, 0.91, 18.03], [-5.11, -0.19, 19.06], [-3.83, 2.75, 19.26], [-5.11, -0.19, 6.75], [-3.83, -0.85, 6.53], [-3.83, 5.41, 7.75], [-5.11, 4.53, 7.77], [-5.11, 3.61, 9.09], [-3.83, -0.9, 9.08], [-3.83, 5.42, 10.34], [-5.11, 4.51, 10.34], [-5.11, 0.0, 11.62], [-3.83, -0.9, 11.62], [-3.83, 5.42, 12.9], [-5.11, 4.51, 12.9], [-5.11, 3.61, 14.17], [-3.83, -0.9, 14.17], [-3.83, 5.42, 15.45], [-5.11, 4.51, 15.45], [-5.11, 3.6, 16.71], [-3.83, -0.91, 16.72], [-3.83, 5.4, 18.06], [-5.1, 4.52, 18.03], [-5.1, 3.42, 19.07], [-3.83, -0.85, 19.28], [-2.55, 3.42, 6.75], [-1.28, 2.76, 6.53], [-1.28, 1.8, 7.75], [-2.55, 0.92, 7.77], [-2.55, -0.0, 9.09], [-1.28, 2.71, 9.08], [-1.28, 1.81, 10.34], [-2.55, 0.9, 10.34], [-2.55, 3.61, 11.62], [-1.28, 2.71, 11.62], [-1.28, 1.81, 12.9], [-2.55, 0.9, 12.9], [-2.55, 0.0, 14.17], [-1.28, 2.71, 14.17], [-1.28, 1.81, 15.45], [-2.55, 0.9, 15.45], [-2.56, -0.01, 16.71], [-1.28, 2.7, 16.72], [-1.27, 1.79, 18.05], [-2.55, 0.91, 18.03], [-2.55, -0.18, 19.08], [-1.28, 2.75, 19.27], [-2.55, -0.19, 6.75], [-1.28, 6.38, 6.53], [-1.28, 5.41, 7.75], [-2.55, 4.53, 7.77], [-2.55, 3.61, 9.09], [-1.28, 6.32, 9.08], [-1.28, 5.42, 10.34], [-2.55, 4.51, 10.34], [-2.55, 0.0, 11.62], [-1.28, 6.32, 11.62], [-1.28, 5.42, 12.9], [-2.55, 4.51, 12.9], [-2.55, 3.61, 14.17], [-1.28, 6.32, 14.17], [-1.28, 5.42, 15.45], [-2.55, 4.51, 15.45], [-2.55, 3.6, 16.71], [-1.28, 6.32, 16.72], [-1.28, 5.4, 18.05], [-2.55, 4.52, 18.03], [-2.55, 3.41, 19.05], [-1.27, 6.37, 19.27], [-0.0, 3.42, 6.75], [-8.94, -0.85, 6.53], [-8.94, -1.81, 7.75], [-0.0, 0.92, 7.77], [-10.21, 3.61, 9.09], [-8.94, -0.9, 9.08], [-8.94, -1.81, 10.34], [-10.21, -2.71, 10.34], [0.0, 3.61, 11.62], [-8.94, -0.9, 11.62], [-8.94, -1.81, 12.9], [-10.21, -2.71, 12.9], [-10.21, -3.61, 14.17], [-8.94, -0.9, 14.17], [-8.94, -1.81, 15.45], [0.0, 0.9, 15.45], [-10.21, 3.6, 16.71], [-8.93, -0.9, 16.72], [-8.93, -1.82, 18.05], [-10.21, -2.7, 18.03], [-10.21, 3.42, 19.05], [-8.93, -0.85, 19.27], [-0.0, 7.03, 6.75], [-8.94, 2.76, 6.53], [-8.94, 1.8, 7.75], [-0.0, 4.53, 7.77], [-10.21, -0.0, 9.09], [-8.94, 2.71, 9.08], [-8.94, 1.81, 10.34], [-10.21, 0.9, 10.34], [0.0, 7.22, 11.62], [-8.94, 2.71, 11.62], [-8.94, 1.81, 12.9], [-10.21, 0.9, 12.9], [-10.21, 0.0, 14.17], [-8.94, 2.71, 14.17], [-8.94, 1.81, 15.45], [0.0, 4.51, 15.45], [-0.0, 3.6, 16.71], [-8.93, 2.7, 16.72], [-8.94, 1.79, 18.05], [-0.01, 4.52, 18.03], [-10.21, -0.18, 19.07], [-8.94, 2.75, 19.26], [-2.32, 3.26, 43.87], [-0.28, 2.04, 42.66], [-0.28, 2.04, 39.86], [-4.37, -0.36, 38.65], [-0.28, 2.05, 35.58], [-2.32, 0.83, 34.36], [-2.33, 0.83, 31.57], [-0.28, 2.05, 30.35], [-2.33, 0.85, 27.28], [-0.28, 6.85, 26.07], [-8.45, -0.38, 23.3], [-2.33, 0.84, 22.08], [-6.41, 3.26, 43.87], [-4.36, 2.04, 42.66], [-4.37, 2.04, 39.86], [-8.45, -0.36, 38.65], [-4.37, 2.05, 35.58], [-6.41, 0.83, 34.36], [-6.41, 0.83, 31.57], [-4.37, 2.05, 30.35], [-6.41, 0.85, 27.28], [-4.37, -0.37, 26.08], [-2.33, 3.23, 23.27], [-6.41, 0.84, 22.11], [-4.36, -0.35, 43.87], [-2.32, 5.65, 42.66], [-2.33, 5.65, 39.86], [-6.41, 3.26, 38.65], [-2.33, 5.66, 35.58], [-4.37, 4.44, 34.36], [-4.37, 4.44, 31.57], [-2.33, 5.66, 30.35], [-4.37, 4.46, 27.28], [-2.33, 3.24, 26.07], [-0.28, 6.84, 23.27], [-4.39, 4.46, 22.1], [-0.28, 6.87, 43.87], [-8.45, 2.04, 42.66], [-8.45, 2.04, 39.86], [-2.33, 3.26, 38.65], [-8.45, 2.05, 35.58], [-0.28, 4.44, 34.36], [-0.28, 4.44, 31.57], [-8.45, 2.05, 30.35], [-0.28, 4.46, 27.28], [-8.45, -0.38, 26.08], [-6.41, 3.22, 23.31], [-0.27, 4.45, 22.08], [-8.45, -0.35, 43.87], [-6.41, -1.57, 42.66], [-6.41, -1.57, 39.86], [-0.28, 6.87, 38.65], [-6.41, -1.56, 35.58], [-8.45, -2.78, 34.36], [-8.45, -2.78, 31.57], [-6.41, -1.56, 30.35], [-8.45, -2.76, 27.28], [-6.41, 3.23, 26.09], [-4.37, -0.38, 23.29], [-8.43, -2.76, 22.1]], "largest_force_eV_per_A": 0.207}, "run_times": ["structure search with the learned potential PET-MAD and D3 (236 atoms): 776 s on 16 vCPUs (Intel Xeon).", "r²SCAN+rVV10 potentials and edges of a bulk crystal in our DFT code, 2 runs (2 to 4 atoms): 5 to 8 s each on 16 vCPUs (AMD EPYC, Intel Xeon).", "HSE06 band edges of a bulk crystal in our DFT code, 2 runs (2 to 4 atoms): 6 to 13 s each on 16 vCPUs (AMD EPYC).", "r²SCAN+rVV10 relaxation of a slab in our DFT code, 3 runs (60 to 236 atoms): 73 to 976 s each on 16 vCPUs (AMD EPYC, Intel Xeon).", "r²SCAN+rVV10 single point of a slab in our DFT code, 3 runs (60 to 236 atoms): 58 to 270 s each on 16 vCPUs (AMD EPYC)."]}